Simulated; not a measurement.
{"formula": "LiLuF4", "space_group": "I4_1/a", "property": "the elastic constants, and the bulk, shear and Young's moduli", "method": {"name": "small strains, starting from the crystal as relaxed in AM05", "program": "VASP 6.6.1", "run_in": "AM05", "as_run": ["VASP strained the relaxed crystal, in AM05."], "in_general": "The cell is strained slightly along each independent direction, its atoms are relaxed, and the elastic constants are read from the stresses, in the ground state's own method and magnetic order. The moduli are Hill's means for a dense polycrystal at 0 K. They say how a perfect crystal gives at first, and nothing of when it yields or breaks. Our DFT code, VASP or ABINIT gives the forces and stresses, and our own scripts fit the constants to them. Outside our DFT code they also relax the atoms, and they correct VASP's stress for its cutoff."}, "notes": ["VASP strained the relaxed crystal, in AM05."], "values": {"bulk_modulus_in_GPa": 84, "shear_modulus_in_GPa": 34, "Young's_modulus_in_GPa": 91}, "structure": {"origin_choice": 2, "cell": {"a": 5.158, "c": 10.542}, "sites": [["Li", "4a", 0, 0.25, 0.125], ["Lu", "4b", 0, 0.25, 0.625], ["F", "16f", 0.1681, 0.035, 0.7941]], "relaxed_in": "AM05", "starting_structure": "a guess, made by putting other elements into another crystal's structure, and relaxing or resizing it with learned potentials"}, "notes_on_the_results": {"notes": ["Elastic constants in GPa (atoms relaxed under strains of about 1%, x along a and y in the plane of a and b): C₁₁ = 128, C₁₂ = 52.0, C₁₃ = 60.7, C₃₃ = 164, C₄₄ = 39.4, C₆₆ = 22.3, C₁₆ = 10.4.", "A polycrystal, by Hill's mean: bulk modulus 84.4 GPa, shear modulus 34.4 GPa, Young's modulus 90.9 GPa, Poisson's ratio 0.32."]}, "run_times": {"this_calculation": ["The learned potential PET-OMat, finite-difference Hessian to precondition DFT's relaxation, 5 runs (12 atoms): 9 to 11 s each on 4 vCPUs (Intel Xeon), summing to 50 s.", "VASP, AM05 relaxation in a fixed cell for the elastic constants, 5 runs (12 atoms, 128 k-points): from 78 s (2 steps) to 3.9 min (3 steps) on 16 vCPUs (AMD EPYC), summing to 13 min.", "Together these used 3.6 vCPU-hours."]}}